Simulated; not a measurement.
{"series": "Local modes of Ge_Y–O_i in bixbyite Y₂O₃, by charge", "what_changes": "the charge", "about": "These values are gathered from the members' own records, and the series may have further members that aren't given here. A pair of members is compared in the methods that have both. The methods disagree on it if two put it in opposite orders, each by more than any stated margin, and it's otherwise too close to tell if one is within that margin. Signs are counted likewise. A percentage is null where the mean size is within the margin. Agreement between methods doesn't show that they're right.", "quantities": [{"quantity": "the harmonic wavenumber of the highest local vibrational mode of the defect's light atoms and their neighbours, in cm⁻¹", "methods_and_checks": ["Plane-wave PAW DFT in VASP, by finite displacements, in cells of 64 to 224 sites. Each method relaxes the defect itself, on one fixed lattice. A mode counts as local only outside the host's phonon bands, so a defect with none may still vibrate faster than one whose mode lies in a gap between them. Another method's value is for the mode that is highest in r²SCAN, though it may not be that method's own highest. It's r²SCAN's value times their ratio, which may be from a smaller cell or fewer k-points. A small v is a vacancy. For modes of heavier atoms, r²SCAN passed a check against 45 measured lines in semiconductors, with none in an oxide. It found no mode for one. Its harmonic values of the rest were 2.0% off on average and 9% at worst, and its changes between defects in one host were 8% off, with the right sign in 269 of the 270 that were over 3%. HSE06 was about 2% off, and PBEsol and RPBE 3 to 4% too low."], "members": [{"member": "+1", "note": "In r²SCAN it lies 45% above the host's phonon bands. The light atom with the largest share is O (46%), which is nearest to O at 1.47 Å and Ge at 1.93 Å.", "r²SCAN": 897.0, "HSE06": 995.0, "PBEsol": 883.0, "RPBE": 851.0}, {"member": "+2", "note": "In r²SCAN it lies 44% above the host's phonon bands. The light atom with the largest share is O (48%), which is nearest to O at 1.43 Å and Ge at 1.95 Å.", "r²SCAN": 890.0, "HSE06": 978.0, "PBEsol": 944.0, "RPBE": 895.0}], "agreement": {"margin": 10.0, "all methods": {"on_each_member's_sign": {"agree": 2, "disagree": 0}, "on_each_pair's_order": {"agree": 0, "disagree": 1}}, "HSE06 against r²SCAN": {"on_each_member's_sign": {"agree": 2, "disagree": 0}, "on_each_pair's_order": {"agree": 0, "disagree": 0, "too_close_to_tell": 1}, "mean_difference": 93.0, "mean_absolute_difference_as_percent_of_the_mean_size": 10.4, "mean_absolute_difference_in_changes_between_members_as_percent_of_their_mean_size": null}, "PBEsol against r²SCAN": {"on_each_member's_sign": {"agree": 2, "disagree": 0}, "on_each_pair's_order": {"agree": 0, "disagree": 0, "too_close_to_tell": 1}, "mean_difference": 20.0, "mean_absolute_difference_as_percent_of_the_mean_size": 3.8, "mean_absolute_difference_in_changes_between_members_as_percent_of_their_mean_size": null}, "RPBE against r²SCAN": {"on_each_member's_sign": {"agree": 2, "disagree": 0}, "on_each_pair's_order": {"agree": 0, "disagree": 0, "too_close_to_tell": 1}, "mean_difference": -20.5, "mean_absolute_difference_as_percent_of_the_mean_size": 2.9, "mean_absolute_difference_in_changes_between_members_as_percent_of_their_mean_size": null}}}]}